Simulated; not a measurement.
{"subject": "a clean grain boundary", "material": "TiN (rock salt)", "boundary": "Σ29 (423)[11-2] symmetric tilt boundary", "method": "Plane-wave PAW DFT in our DFT code, at 0 K, without vibrations or spin–orbit coupling. The cell is a periodic bicrystal of 124 atoms, with two equivalent boundaries about 13 Å apart. r²SCAN relaxed its atoms (to 0.01 eV/Å, from a shaken start in place of the program's test for saddles) and its third vector, with the other two held at r²SCAN's bulk lattice. The boundary's energy is the bicrystal's excess over the perfect crystal, on the same k-points in the plane. The work of separation is the energy to part one boundary into two faces in the same repeat, so it has no plastic work and no larger reconstruction. The faces are as the cut leaves them, and may keep part of the boundary. r²SCAN relaxed the faces on a coarser mesh, and their energy is on the bicrystal's. The values in PBEsol and RPBE are single points on r²SCAN's structures, scaled evenly to each method's own bulk volume. The bicrystal's mesh has 72 k-points, a Gaussian smearing of 0.15 eV is extrapolated to none, and the smooth cutoff's middle is 510 eV in r²SCAN, 480 eV in PBEsol and 480 eV in RPBE. The search for lower electronic states was on for these energies.", "search": "Potentials only proposed the structures. 577 trials, many with annealing, varied the grains' slide and the boundary's number of atoms, in repeats of up to 2 coincidence cells, at the crystal's own composition. Most ran on the learned potential NEP89, and the learned potential PET-MAD ranked the best. The first two searches, which were independent, ended on the same energy. r²SCAN relaxed 5 candidates, and this is the lowest that ended soundly, or the simplest within 0.003 J/m² plus 0.7% of it. The cut is the weakest that the potential found among 113 flat and wavy ones, with the two weakest compared in r²SCAN.", "lab_check": "Our energies of conducting compounds' boundaries have no lab check, as we found no usable measurement.", "our_tests": "These are of samples from all our crystals. Of 62 boundaries searched again, about three times as long and from other seeds, 4 fell by 3 to 5% in energy and no other by over 1%. In 30, grains 1.7 times as thick changed the energy by 1.3% on average (at most 6.5%), and the excess volume by 0.03 Å (10% of its mean). Relaxing 13 again, with no symmetry and the program's own tolerances and test for saddles, left 12 within 0.5%, while one grain of the other transformed. On six, VASP's r²SCAN was within 3% of our DFT code's in the work of separation, and in the energy within 4%, or 0.003 J/m² for a twin of 0.02.", "doubts": ["Its work of separation is an upper bound, as a larger repeat or a further search may find a weaker cut."], "geometry": {"relation": "The upper grain is the lower one turned by 180° about the boundary's normal.", "disorientation_deg": 46.4, "lower_grain's_directions": {"x": "[11-2]", "y": "[-7 11 2]"}, "r²SCAN_lattice_constants_A": [4.232, 4.232, 4.232], "in_series": ["symmetric tilt about [11-2], at 149.6° (the tilt angle, which is 0° on (1-10))"]}, "boundary_energy_J_m2": {"r²SCAN": 2.505, "PBEsol": 2.598, "RPBE": 2.13}, "work_of_separation_J_m2": {"r²SCAN": 3.2, "PBEsol": 3.4, "RPBE": 2.39}, "agreement": "The methods agree on the sign of the boundary's energy, and span 19% of r²SCAN's value. The methods agree on the sign of the work of separation, and span 32% of r²SCAN's value.", "r²SCAN_plain_faces": {"about": "r²SCAN relaxed the perfect crystal's slab, 14 Å thick or more and in its smallest repeat, at the flat cut on this plane that the potential found weakest. Where the grains' planes differ, it's the mean of their two slabs. They weren't rebuilt, and here lie well above the faces that the boundary's own cut leaves. The work to those faces is the work of that cleaving less the boundary's energy.", "work_of_cleaving_the_perfect_crystal_J_m2": 6.18, "work_of_separation_to_those_faces_J_m2": 3.68}, "r²SCAN_form": {"about": "A bond joins unlike atoms within 2.64 Å, so any between like atoms go uncounted. An atom is disturbed if its nearest shells, of twelve or more atoms, lie, as a root mean square, over a tenth of the shortest bond from their places in either grain. A hole's radius is the distance from its middle to the nearest nucleus. Counts are for one boundary.", "excess_volume_A3_per_A2": 0.5, "repeat_in_coincidence_cells": 1, "repeat's_area_A2": 48.2, "the_boundary's_plane_is": "no mirror or glide plane", "disturbed_atoms_per_nm2": 58.1, "net_bonds_missing_per_nm2": 16.6, "bonds_cut_in_separation_per_nm2": 20.7, "shortest_distances_A": {"bicrystal": {"N–N": 2.42, "N–Ti": 1.96, "Ti–Ti": 2.52}, "bulk": {"N–N": 2.99, "N–Ti": 2.12, "Ti–Ti": 2.99}}, "roomiest_hole's_radius_A": {"bicrystal": 2.01, "bulk": 1.83}}, "r²SCAN_sites": {"about": "The 12 most disturbed of the boundary's unlike sites, and then the bulk's.", "columns": ["element", "height_over_the_boundary_A", "in_each_repeat", "bonds", "shortest_bond_A", "mean_bond_A", "voronoi_volume_A3", "bader_charge_e"], "rows": [["Ti", -0.23, 1, 5, 1.98, 2.04, 10.1, 1.7], ["N", -0.24, 1, 5, 1.98, 2.04, 10.0, -1.69], ["Ti", 1.06, 1, 5, 1.97, 2.08, 10.4, 1.58], ["Ti", -0.15, 1, 6, 2.13, 2.24, 11.7, 1.65], ["N", -0.15, 1, 6, 2.11, 2.26, 11.8, -1.76], ["N", 1.0, 1, 5, 1.99, 2.06, 10.1, -1.66], ["Ti", 1.2, 1, 5, 1.96, 2.07, 10.6, 1.81], ["N", 1.22, 1, 5, 2.05, 2.08, 10.7, -1.75], ["N", -0.81, 1, 4, 1.98, 2.06, 12.5, -1.68], ["Ti", -0.93, 1, 4, 2.0, 2.05, 12.5, 1.71], ["N", -1.42, 1, 5, 1.99, 2.05, 9.9, -1.65], ["Ti", -1.46, 1, 5, 1.99, 2.08, 10.3, 1.5], ["Ti", "bulk", null, 6, 2.12, 2.12, 9.5, 1.83], ["N", "bulk", null, 6, 2.12, 2.12, 9.5, -1.83]]}, "r²SCAN_other_forms": [{"repeat_in_coincidence_cells": 2, "boundary_energy_J_m2": 2.684, "excess_volume_A3_per_A2": 0.53}, {"repeat_in_coincidence_cells": 1, "boundary_energy_J_m2": 2.695, "excess_volume_A3_per_A2": 0.47}], "r²SCAN_structure": {"about": "The relaxed bicrystal, in Cartesian Å. One boundary lies at z = 12.68, and the other at about 0.", "cell": [[5.183, 0.0, 0.0], [1.728, 9.304, 0.0], [0.0, 0.0, 25.354]], "atoms": ["N 3.92 5.56 1.00", "Ti 3.09 1.00 1.06", "Ti 2.25 9.02 1.20", "N 1.35 4.21 1.22", "Ti 4.63 7.41 1.49", "N 3.85 2.74 1.60", "N 1.34 1.27 2.07", "Ti 2.28 5.87 2.09", "Ti 4.79 4.36 2.35", "N 5.67 9.07 2.37", "N 3.05 7.69 2.73", "Ti 2.13 3.04 2.75", "N 5.65 6.24 3.17", "Ti 4.81 1.59 3.19", "N 3.05 4.78 3.56", "Ti 2.22 0.09 3.59", "Ti 6.53 8.02 3.91", "N 5.64 3.35 3.99", "Ti 3.96 6.55 4.35", "N 3.05 1.89 4.38", "N 0.47 0.45 4.76", "Ti 1.32 5.11 4.76", "Ti 3.91 3.68 5.12", "N 4.81 8.31 5.15", "N 2.20 6.87 5.52", "Ti 1.31 2.22 5.53", "N 4.78 5.42 5.93", "Ti 3.92 0.77 5.96", "Ti 3.06 8.63 6.31", "N 2.19 3.98 6.32", "Ti 5.65 7.18 6.70", "N 4.79 2.54 6.72", "Ti 3.07 5.74 7.09", "N 2.20 1.10 7.12", "N 6.52 8.96 7.48", "Ti 5.65 4.30 7.49", "N 3.93 7.51 7.89", "Ti 3.08 2.87 7.90", "N 1.32 6.07 8.27", "Ti 0.49 1.40 8.32", "N 3.92 4.62 8.67", "Ti 4.81 9.28 8.68", "Ti 2.17 7.85 9.03", "N 1.34 3.17 9.08", "N 3.94 1.73 9.48", "Ti 4.76 6.34 9.50", "N 1.33 0.32 9.84", "Ti 2.19 4.98 9.84", "N 5.69 8.12 10.27", "Ti 4.75 3.50 10.30", "N 3.05 6.68 10.67", "Ti 2.23 2.05 10.69", "N 5.62 5.27 11.08", "Ti 4.86 0.71 11.10", "Ti 3.90 8.46 11.22", "N 3.04 3.85 11.26", "Ti 1.40 7.04 11.75", "N 0.54 2.35 11.86", "N 2.25 8.72 12.44", "Ti 1.37 4.05 12.44", "Ti 3.95 5.34 12.52", "N 3.09 0.72 12.53", "N 2.99 3.75 13.68", "Ti 3.83 8.30 13.74", "Ti 4.66 0.29 13.87", "N 5.56 5.09 13.90", "Ti 2.29 1.89 14.16", "N 3.06 6.57 14.27", "N 5.57 8.04 14.74", "Ti 4.63 3.43 14.76", "Ti 2.12 4.94 15.02", "N 1.24 0.23 15.05", "N 3.86 1.62 15.41", "Ti 4.79 6.27 15.42", "N 1.26 3.07 15.84", "Ti 2.11 7.72 15.87", "N 3.86 4.52 16.24", "Ti 4.69 9.21 16.27", "Ti 0.38 1.29 16.58", "N 1.27 5.95 16.66", "Ti 2.95 2.76 17.02", "N 3.86 7.41 17.06", "N 6.44 8.85 17.44", "Ti 5.59 4.20 17.44", "Ti 3.00 5.63 17.80", "N 2.10 1.00 17.82", "N 4.71 2.43 18.19", "Ti 5.60 7.09 18.21", "N 2.13 3.88 18.61", "Ti 2.99 8.53 18.63", "Ti 3.85 0.67 18.99", "N 4.72 5.33 19.00", "Ti 1.26 2.12 19.38", "N 2.12 6.77 19.39", "Ti 3.84 3.56 19.77", "N 4.71 8.21 19.79", "N 0.40 0.34 20.16", "Ti 1.26 5.00 20.16", "N 2.98 1.79 20.56", "Ti 3.84 6.44 20.58", "N 5.59 3.24 20.95", "Ti 6.42 7.90 21.00", "N 2.99 4.69 21.35", "Ti 2.10 0.03 21.36", "Ti 4.74 1.46 21.71", "N 5.57 6.13 21.76", "N 2.97 7.58 22.16", "Ti 2.16 2.97 22.18", "N 5.58 8.99 22.51", "Ti 4.72 4.32 22.52", "N 1.22 1.18 22.95", "Ti 2.16 5.80 22.98", "N 3.86 2.62 23.34", "Ti 4.68 7.26 23.36", "N 1.29 4.04 23.76", "Ti 2.05 8.60 23.78", "Ti 3.01 0.84 23.90", "N 3.87 5.45 23.93", "Ti 5.51 2.26 24.43", "N 6.37 6.95 24.54", "N 4.66 0.58 25.12", "Ti 5.54 5.25 25.12", "Ti 2.96 3.97 25.20", "N 3.82 8.58 25.20"]}, "notes_on_the_results": {"doubts": ["In r²SCAN, PBEsol and RPBE the cleaved cell is spin-polarised."]}, "run_times": ["search for the boundary's low forms, on the learned potential NEP89 (in LAMMPS) and the learned potential PET-MAD, 2 runs: 493 to 567 s each on 16 vCPUs (Intel Xeon).", "r²SCAN relaxation of the bulk, in our DFT code (2 atoms): 16 s on 16 vCPUs (AMD EPYC).", "r²SCAN relaxation of one form of the boundary, with single points of it and of the perfect crystal, in our DFT code, 4 runs (124 atoms): 441 to 993 s each on 16 vCPUs (AMD EPYC, Intel Xeon).", "r²SCAN relaxation of one form of the boundary, with single points of it and of the perfect crystal, in our DFT code (244 atoms): 707 s on 32 vCPUs (AMD EPYC).", "r²SCAN single points of the bicrystal and the perfect crystal, in our DFT code, 2 runs (124 atoms): 467 to 477 s each on 32 vCPUs (AMD EPYC).", "search for the weakest cut, on the learned potential PET-MAD (124 atoms): 92 s on 16 vCPUs (Intel Xeon).", "r²SCAN relaxation and single point of the cleaved cell, in our DFT code, 2 runs (124 atoms): 2,663 to 3,479 s each on 32 vCPUs (AMD EPYC, Intel Xeon).", "PBEsol relaxation of the bulk, in our DFT code (2 atoms): 14 s on 16 vCPUs (AMD EPYC).", "PBEsol single points of the bicrystal and the perfect crystal, in our DFT code (124 atoms): 575 s on 16 vCPUs (AMD EPYC).", "PBEsol single point of the cleaved cell, in our DFT code (124 atoms): 1,606 s on 32 vCPUs (Intel Xeon).", "RPBE relaxation of the bulk, in our DFT code (2 atoms): 17 s on 16 vCPUs (AMD EPYC).", "RPBE single points of the bicrystal and the perfect crystal, in our DFT code (124 atoms): 814 s on 16 vCPUs (Intel Xeon).", "RPBE single point of the cleaved cell, in our DFT code (124 atoms): 931 s on 32 vCPUs (AMD EPYC).", "r²SCAN single points of the bicrystal and the perfect crystal, in our DFT code, in which at least one calculation stopped for want of memory: 1,827 s on 32 vCPUs (AMD EPYC).", "r²SCAN single points of the bicrystal and the perfect crystal, in our DFT code (244 atoms): 185 s on one H100.", "search for the perfect crystal's weakest flat cut, on the learned potential PET-MAD (72 atoms): 36 s on 8 vCPUs (AMD EPYC).", "r²SCAN relaxation and single point of the cleaved cell, in our DFT code (72 atoms): 6,971 s on 16 vCPUs (Intel Xeon)."]}